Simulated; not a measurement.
{"material": "P4₂/mnm MoO₂(100) on Pnma InSbS₃(001)", "family": "metals on semiconductors and insulators", "design": {"substrate": "InSbS3", "film": "MoO2 P4_2/mnm", "fit": 1}, "method": "One abrupt interface between two stoichiometric slabs in vacuum, at 0 K, with the film strained to the substrate. Indices are on the axes of each space group's standard setting. Each crystal was relaxed beforehand in r²SCAN+rVV10 in VASP. The learned potential PET-MAD ranked its faces and endings, and with D3 chose the arrangement, and but for magnetic metals and some other magnets set the film's thinning and inner displacements and each slab's far face, which DFT holds as they are. r²SCAN+rVV10 in our DFT code (PAW, 480 eV, dipole correction) relaxed up to 6 Å on each side of the interface, and the same atoms of each slab alone, for up to three pairs of endings. The values are those of the pair with the highest work of separation less the cost of its two cuts, which is the potential's less what the bare slabs gain in DFT. Band edges are those of the unstrained bulk crystals in HSE06, plus any spin–orbit shift from r²SCAN in VASP, lined up by the atoms' potentials in each slab's middle, and followed to the interface along any field there.", "check_against_measurements": {"summary": "The barriers were compared with published measurements on 249 pairs, whatever face was measured and with a pair's two barriers related by its measured gap, and were 0.45 eV off for electrons and 0.53 for holes (root mean square), with the largest misses on wide gaps. Their differences between two substrates under one metal beat predicting none, though for electrons only narrowly without the gaps of over 5 eV, but those between two metals on one substrate didn't: they were 0.44 eV off against 0.38, though 70% of those measured at 0.2 eV or more had the right sign. The works were compared with those of 62 pairs, mostly from liquid drops on ceramics or glass and then raised by 28% (the median by which the solid metals' calculated surface energies exceed their liquids' measured surface tensions), and were 0.76 J/m² too high on average, most of all on nitrides, SiC and diamond, and their differences were worse than predicting none (1.04 against 0.54 J/m²). The dipole is unchecked. Where two metals' barriers were calculated to differ by 0.65 eV or more, the measured difference was typically a third of that, so a ranking of metals is the calculation's, and may not hold in real contacts. The 25 electron barriers that were calculated at 0.6 eV or less, with 1.5 eV or more for holes, were 0.5 eV too low on average. About a fifth of the library was added after this comparison: most of its magnets, ordered alloys and semimetals, every crystal of over 24 atoms, and those with Pr, Nd or a noble gas. Eleven electron barriers with those metals, seven of them Cr's, were then 0.77 eV off, or 0.43 without Cr on BN, which was 2.2 eV too low. Three more were stopped unfinished.", "properties": {"electron barrier": {"bar": "missed, with an error in a change of substrate of 0.63 eV, against a bar of 0.40 and 1.31 for predicting no change", "least_change_taken_as_resolved": "0.65 eV"}, "hole barrier": {"bar": "missed, with an error in a change of substrate of 0.80 eV, against a bar of 0.40 and 1.71 for predicting no change", "least_change_taken_as_resolved": "0.8 eV"}}, "failed": {"a barrier's change between two metals on one substrate": "an error of 0.44 eV, against a bar of 0.40 and 0.38 for predicting no change", "work of separation": "an error in a change of 1.04 J/m², against a bar of 0.45 and 0.54 for predicting no change"}}, "known_limit": "Against measurements of liquid metals on crystals with a gap, this method's works of separation did worse than predicting no change. They are those of ideal, clean faces, and can be many times the measured ones, above all on diamond, SiC and nitrides.", "warnings": ["MoO₂ is taken to have no magnetic order, and so has no spin here, whether or not r²SCAN would give it a moment.", "Nothing tests how far the two crystals would react in time, or whether this interface could be grown. Other faces, endings or oxygen contents can give very different values."], "substrate": {"formula": "InSbS3", "space_group": "Pnma", "lattice_lengths_A": [9.315, 3.827, 13.332], "face": "(001)", "cells_in_the_ending": 1, "outer_planes_before_relaxing": "S, Sb at 0.8 Å, S at 1.2 Å, In at 2.2 Å", "on_the_relaxed_bare_face": "each element's outermost atom lies at a depth of 0.0 Å for S, 0.9 Å for Sb and 2.0 Å for In", "hse06_gap_eV": 2.15, "r2scan_rvv10_gap_without_spin_orbit_coupling_eV": 1.7, "spin_orbit_coupling_included": true, "bare_ionisation_energy_eV": 6.54, "bare_electron_affinity_eV": 4.38}, "film": {"formula": "MoO2", "space_group": "P4_2/mnm", "lattice_lengths_A": [4.912, 4.912, 2.706], "face": "(100)", "cells_in_the_ending": 1, "outer_planes_before_relaxing": "O, Mo at 1.1 Å, O at 2.1 Å, O at 2.5 Å", "on_the_relaxed_bare_face": "each element's outermost atom lies at a depth of 0.0 Å for O and 1.3 Å for Mo", "note": "The lattice lengths are the unstrained crystal's, and the bare levels the strained film's.", "bare_work_function_eV": 6.22}, "fit": "8 cells of MoO₂(100) on 3 of InSbS₃(001), with [01-3] along [100], in 106.9 Å² and 210 atoms; the film is strained by +3.3% and −2.6% in the plane and −0.6% along its normal", "values": {"electron_barrier_eV": 1.38, "hole_barrier_eV": 0.77, "work_of_separation_J_per_m2": 0.21, "shortest_distance_across_A": 2.79, "interface_dipole_eV": 0.46}, "standard_errors": {}, "definitions": {"electron_barrier_eV": "The substrate's conduction edge less the Fermi level.", "hole_barrier_eV": "The Fermi level less the substrate's valence edge.", "work_of_separation_J_per_m2": "The energy to part the interface into two relaxed slabs, with the film still strained.", "shortest_distance_across_A": "The shortest distance between an atom of the substrate and one of the film.", "interface_dipole_eV": "How far joining raises the film's levels against the substrate's, from where a common vacuum level puts them."}, "search": ["the learned potential PET-MAD, with D3's dispersion, relaxed 32 placings, and has a work of separation of 0.16 J/m² for this one", "InSbS₃ ends, before relaxing and in one cell of its face, in S, Sb at 0.8 Å, S at 1.2 Å, In at 2.2 Å", "MoO₂ ends, before relaxing and in one cell of its face, in O, Mo at 1.1 Å, O at 2.1 Å, O at 2.5 Å"], "other_endings": [], "bonding": "shortest distance across 2.79 Å (O–S, the film's atom first); contacts within 1.17 times their covalent radii and 0.7 Å of both atoms' shortest: none", "structure": {"cell_A": [[0.0, 9.315, 0.0], [-11.481, 0.0, 0.0], [0.0, 0.0, 48.0]], "symbols": "S Sb S In S S In S Sb S S Sb S In S S In S Sb S S Sb S In S S In S Sb S S Sb S In S S In S Sb S S Sb S In S S In S Sb S S Sb S In S S In S Sb S S Sb S In S S In S Sb S S Sb S In S S In S Sb S S Sb S In S S In S Sb S O Mo O O Mo O O Mo O O Mo O O Mo O O Mo O O Mo O O Mo O O Mo O O Mo O O Mo O O Mo O O Mo O O Mo O O Mo O O Mo O O Mo O O Mo O O Mo O O Mo O O Mo O O Mo O O Mo O O Mo O O Mo O O Mo O O Mo O O Mo O O Mo O O Mo O O Mo O O Mo O O Mo O O Mo O O Mo O O Mo O O Mo O O Mo O O Mo O O Mo O", "substrate_atoms": 90, "positions_from_the_learned_potential_A": [[-4.78, 7.65, 7.28], [-6.69, 9.11, 8.21], [-6.7, 4.52, 8.41], [-4.78, 5.96, 9.29], [-4.78, 1.45, 9.85], [-6.69, 7.77, 10.27], [-6.69, 3.29, 10.63], [-4.78, 4.71, 11.57], [-4.78, 0.22, 12.03], [-6.7, 1.77, 12.77], [-6.7, 6.43, 13.93], [-4.78, 4.9, 14.71], [-4.78, 0.03, 15.13], [-6.7, 7.91, 16.08], [-6.7, 3.18, 16.46], [-4.78, 6.14, 16.91], [-4.78, 1.4, 17.29], [-6.7, 9.28, 18.24], [-6.7, 4.42, 18.66], [-4.78, 2.89, 19.44], [-4.78, 7.54, 20.6], [-6.69, 9.11, 21.35], [-6.7, 4.61, 21.79], [-4.77, 6.02, 22.72], [-4.77, 1.48, 22.98], [-6.7, 7.86, 23.52], [-6.7, 3.37, 24.05], [-4.77, 4.79, 24.93], [-4.77, 0.16, 25.06], [-6.62, 1.67, 25.97], [-0.96, 7.65, 7.28], [-2.86, 9.11, 8.21], [-2.87, 4.52, 8.41], [-0.95, 5.96, 9.29], [-0.96, 1.45, 9.85], [-2.87, 7.77, 10.27], [-2.87, 3.29, 10.63], [-0.95, 4.71, 11.57], [-0.96, 0.22, 12.03], [-2.87, 1.77, 12.77], [-2.87, 6.43, 13.93], [-0.96, 4.9, 14.71], [-0.96, 0.03, 15.13], [-2.87, 7.91, 16.08], [-2.87, 3.18, 16.46], [-0.96, 6.14, 16.91], [-0.96, 1.4, 17.29], [-2.87, 9.28, 18.24], [-2.87, 4.42, 18.66], [-0.96, 2.89, 19.44], [-0.96, 7.54, 20.6], [-2.87, 9.11, 21.35], [-2.86, 4.61, 21.78], [-0.94, 6.02, 22.72], [-0.93, 1.52, 23.12], [-2.85, 7.85, 23.51], [-2.85, 3.37, 24.03], [-0.96, 4.82, 24.94], [-0.95, 0.23, 25.21], [-2.92, 1.69, 25.97], [-8.61, 7.65, 7.28], [-10.52, 9.11, 8.21], [-10.52, 4.52, 8.41], [-8.61, 5.96, 9.29], [-8.61, 1.45, 9.85], [-10.52, 7.77, 10.27], [-10.52, 3.29, 10.63], [-8.61, 4.71, 11.57], [-8.61, 0.22, 12.03], [-10.52, 1.77, 12.77], [-10.52, 6.43, 13.93], [-8.61, 4.9, 14.71], [-8.61, 0.03, 15.13], [-10.52, 7.91, 16.08], [-10.52, 3.18, 16.46], [-8.61, 6.14, 16.91], [-8.61, 1.4, 17.29], [-10.52, 9.28, 18.24], [-10.52, 4.42, 18.66], [-8.61, 2.89, 19.44], [-8.61, 7.54, 20.6], [-10.52, 9.09, 21.35], [-10.52, 4.59, 21.8], [-8.62, 6.03, 22.73], [-8.62, 1.54, 23.1], [-10.52, 7.86, 23.54], [-10.52, 3.37, 24.1], [-8.6, 4.82, 24.96], [-8.59, 0.22, 25.18], [-10.52, 1.7, 26.11], [-2.72, 1.74, 40.72], [-3.33, 0.51, 39.39], [-5.94, 3.43, 38.49], [-4.56, 1.15, 38.15], [-4.72, 2.83, 36.98], [-6.35, 2.2, 35.95], [-3.48, 2.18, 35.67], [-3.31, 0.5, 34.57], [-5.95, 3.48, 33.49], [-4.6, 1.14, 33.1], [-4.65, 2.91, 32.13], [-6.29, 2.18, 31.05], [-3.49, 2.23, 30.53], [-3.35, 0.38, 29.68], [-6.8, 3.89, 28.34], [-8.46, 1.74, 40.72], [-9.07, 0.51, 39.39], [-0.2, 3.43, 38.49], [-10.3, 1.15, 38.15], [-10.46, 2.83, 36.98], [-0.61, 2.2, 35.95], [-9.22, 2.18, 35.67], [-9.05, 0.5, 34.57], [-0.21, 3.48, 33.51], [-10.34, 1.14, 33.11], [-10.4, 2.93, 32.15], [-0.54, 2.2, 31.1], [-9.25, 2.24, 30.6], [-9.12, 0.41, 29.72], [-1.07, 3.89, 28.34], [-1.29, 4.07, 40.72], [-1.89, 2.84, 39.39], [-4.51, 5.76, 38.49], [-3.12, 3.47, 38.15], [-3.29, 5.15, 36.98], [-4.92, 4.53, 35.95], [-2.05, 4.51, 35.67], [-1.87, 2.83, 34.57], [-4.58, 5.77, 33.5], [-3.07, 3.43, 33.2], [-3.41, 5.05, 32.16], [-5.0, 4.51, 30.97], [-2.17, 4.55, 30.65], [-1.71, 2.84, 29.79], [-5.11, 6.11, 28.54], [-7.03, 4.07, 40.72], [-7.63, 2.84, 39.39], [-10.25, 5.76, 38.49], [-8.86, 3.47, 38.15], [-9.03, 5.15, 36.98], [-10.66, 4.53, 35.95], [-7.79, 4.51, 35.67], [-7.61, 2.83, 34.57], [-10.33, 5.78, 33.5], [-8.81, 3.45, 33.21], [-9.16, 5.06, 32.17], [-10.74, 4.52, 30.99], [-7.92, 4.56, 30.63], [-7.49, 2.84, 29.79], [-10.86, 6.11, 28.54], [-11.33, 6.4, 40.72], [-0.46, 5.16, 39.39], [-3.07, 8.09, 38.49], [-1.69, 5.8, 38.15], [-1.85, 7.48, 36.98], [-3.48, 6.86, 35.95], [-0.61, 6.84, 35.67], [-0.44, 5.15, 34.57], [-3.09, 8.13, 33.51], [-1.74, 5.79, 33.12], [-1.8, 7.58, 32.16], [-3.44, 6.83, 31.07], [-0.64, 6.89, 30.61], [-0.49, 5.09, 29.72], [-3.94, 8.53, 28.32], [-5.59, 6.4, 40.72], [-6.2, 5.16, 39.39], [-8.81, 8.09, 38.49], [-7.43, 5.8, 38.15], [-7.59, 7.48, 36.98], [-9.22, 6.86, 35.95], [-6.35, 6.84, 35.67], [-6.18, 5.15, 34.57], [-8.83, 8.14, 33.5], [-7.47, 5.8, 33.12], [-7.54, 7.58, 32.15], [-9.17, 6.84, 31.07], [-6.37, 6.88, 30.61], [-6.23, 5.08, 29.71], [-9.64, 8.51, 28.34], [-9.9, 8.73, 40.72], [-10.5, 7.49, 39.39], [-1.64, 1.1, 38.49], [-0.25, 8.13, 38.15], [-0.42, 0.5, 36.98], [-2.05, 9.19, 35.95], [-10.66, 9.17, 35.67], [-10.48, 7.48, 34.57], [-1.71, 1.11, 33.51], [-0.2, 8.1, 33.2], [-0.56, 0.4, 32.16], [-2.18, 9.16, 31.04], [-10.83, 9.21, 30.61], [-10.37, 7.49, 29.8], [-1.93, 1.25, 28.73], [-4.16, 8.73, 40.72], [-4.76, 7.49, 39.39], [-7.38, 1.1, 38.49], [-5.99, 8.13, 38.15], [-6.16, 0.5, 36.98], [-7.79, 9.19, 35.95], [-4.92, 9.17, 35.67], [-4.74, 7.48, 34.57], [-7.45, 1.12, 33.5], [-5.95, 8.1, 33.21], [-6.29, 0.4, 32.15], [-7.9, 9.17, 30.99], [-5.06, 9.21, 30.63], [-4.63, 7.49, 29.8], [-7.95, 1.42, 28.58]], "relaxed_positions_A": [[-4.78, 7.65, 7.28], [-6.69, 9.11, 8.21], [-6.7, 4.52, 8.41], [-4.78, 5.96, 9.29], [-4.78, 1.45, 9.85], [-6.69, 7.77, 10.27], [-6.69, 3.29, 10.63], [-4.78, 4.71, 11.57], [-4.78, 0.22, 12.03], [-6.7, 1.77, 12.77], [-6.7, 6.43, 13.93], [-4.78, 4.9, 14.71], [-4.78, 0.03, 15.13], [-6.7, 7.91, 16.08], [-6.7, 3.18, 16.46], [-4.78, 6.14, 16.91], [-4.78, 1.4, 17.29], [-6.7, 9.28, 18.24], [-6.7, 4.42, 18.66], [-4.78, 2.89, 19.44], [-4.78, 7.54, 20.6], [-6.69, 9.1, 21.33], [-6.7, 4.62, 21.82], [-4.77, 6.03, 22.75], [-4.75, 1.53, 23.02], [-6.71, 7.87, 23.53], [-6.7, 3.37, 24.08], [-4.77, 4.8, 24.97], [-4.77, 0.16, 25.06], [-6.58, 1.66, 26.01], [-0.96, 7.65, 7.28], [-2.86, 9.11, 8.21], [-2.87, 4.52, 8.41], [-0.95, 5.96, 9.29], [-0.96, 1.45, 9.85], [-2.87, 7.77, 10.27], [-2.87, 3.29, 10.63], [-0.95, 4.71, 11.57], [-0.96, 0.22, 12.03], [-2.87, 1.77, 12.77], [-2.87, 6.43, 13.93], [-0.96, 4.9, 14.71], [-0.96, 0.03, 15.13], [-2.87, 7.91, 16.08], [-2.87, 3.18, 16.46], [-0.96, 6.14, 16.91], [-0.96, 1.4, 17.29], [-2.87, 9.28, 18.24], [-2.87, 4.42, 18.66], [-0.96, 2.89, 19.44], [-0.96, 7.54, 20.6], [-2.88, 9.1, 21.34], [-2.86, 4.61, 21.8], [-0.94, 6.03, 22.75], [-0.95, 1.57, 23.19], [-2.84, 7.86, 23.52], [-2.86, 3.37, 24.06], [-0.97, 4.83, 24.99], [-0.95, 0.26, 25.25], [-2.94, 1.7, 26.07], [-8.61, 7.65, 7.28], [-10.52, 9.11, 8.21], [-10.52, 4.52, 8.41], [-8.61, 5.96, 9.29], [-8.61, 1.45, 9.85], [-10.52, 7.77, 10.27], [-10.52, 3.29, 10.63], [-8.61, 4.71, 11.57], [-8.61, 0.22, 12.03], [-10.52, 1.77, 12.77], [-10.52, 6.43, 13.93], [-8.61, 4.9, 14.71], [-8.61, 0.03, 15.13], [-10.52, 7.91, 16.08], [-10.52, 3.18, 16.46], [-8.61, 6.14, 16.91], [-8.61, 1.4, 17.29], [-10.52, 9.28, 18.24], [-10.52, 4.42, 18.66], [-8.61, 2.89, 19.44], [-8.61, 7.54, 20.6], [-10.53, 9.07, 21.35], [-10.51, 4.59, 21.85], [-8.62, 6.03, 22.77], [-8.63, 1.58, 23.19], [-10.52, 7.87, 23.55], [-10.52, 3.38, 24.16], [-8.59, 4.82, 25.02], [-8.59, 0.25, 25.25], [-10.54, 1.7, 26.21], [-2.76, 1.7, 40.55], [-3.36, 0.46, 39.22], [-5.98, 3.38, 38.33], [-4.59, 1.1, 37.98], [-4.76, 2.78, 36.81], [-6.39, 2.16, 35.79], [-3.52, 2.14, 35.5], [-3.34, 0.45, 34.4], [-5.98, 3.43, 33.31], [-4.61, 1.09, 32.91], [-4.69, 2.88, 31.93], [-6.37, 2.12, 30.9], [-3.56, 2.22, 30.25], [-3.36, 0.36, 29.45], [-6.77, 3.76, 28.28], [-8.5, 1.7, 40.55], [-9.1, 0.46, 39.22], [-0.24, 3.38, 38.33], [-10.33, 1.1, 37.98], [-10.5, 2.78, 36.81], [-0.65, 2.16, 35.79], [-9.26, 2.14, 35.5], [-9.08, 0.45, 34.4], [-0.24, 3.43, 33.35], [-10.37, 1.09, 32.9], [-10.46, 2.91, 31.98], [-0.64, 2.19, 31.0], [-9.42, 2.3, 30.31], [-9.17, 0.47, 29.61], [-1.12, 3.82, 28.21], [-1.32, 4.03, 40.55], [-1.93, 2.79, 39.22], [-4.54, 5.71, 38.33], [-3.16, 3.43, 37.98], [-3.32, 5.11, 36.81], [-4.95, 4.49, 35.79], [-2.08, 4.47, 35.5], [-1.91, 2.78, 34.4], [-4.59, 5.72, 33.33], [-3.09, 3.36, 33.0], [-3.46, 4.98, 31.95], [-5.07, 4.5, 30.81], [-2.24, 4.53, 30.41], [-1.73, 2.79, 29.58], [-5.34, 6.18, 28.24], [-7.06, 4.03, 40.55], [-7.67, 2.79, 39.22], [-10.28, 5.71, 38.33], [-8.9, 3.43, 37.98], [-9.06, 5.11, 36.81], [-10.69, 4.49, 35.79], [-7.82, 4.47, 35.5], [-7.65, 2.78, 34.4], [-10.34, 5.72, 33.34], [-8.83, 3.38, 33.02], [-9.21, 5.0, 31.98], [-10.83, 4.54, 30.85], [-8.01, 4.54, 30.37], [-7.6, 2.76, 29.65], [-11.02, 6.18, 28.25], [-11.37, 6.36, 40.55], [-0.49, 5.12, 39.22], [-3.11, 8.04, 38.33], [-1.72, 5.76, 37.98], [-1.89, 7.44, 36.81], [-3.52, 6.82, 35.79], [-0.65, 6.8, 35.5], [-0.47, 5.11, 34.4], [-3.13, 8.07, 33.37], [-1.76, 5.75, 32.92], [-1.89, 7.55, 31.98], [-3.55, 6.77, 30.9], [-0.81, 6.93, 30.38], [-0.53, 5.17, 29.56], [-4.03, 8.55, 28.17], [-5.63, 6.36, 40.55], [-6.23, 5.12, 39.22], [-8.85, 8.04, 38.33], [-7.46, 5.76, 37.98], [-7.63, 7.44, 36.81], [-9.26, 6.82, 35.79], [-6.39, 6.8, 35.5], [-6.21, 5.11, 34.4], [-8.87, 8.08, 33.34], [-7.5, 5.76, 32.93], [-7.6, 7.56, 31.99], [-9.27, 6.79, 30.91], [-6.52, 6.92, 30.4], [-6.27, 5.14, 29.57], [-9.59, 8.44, 28.29], [-9.93, 8.69, 40.55], [-10.54, 7.45, 39.22], [-1.67, 1.06, 38.33], [-0.29, 8.09, 37.98], [-0.45, 0.45, 36.81], [-2.08, 9.14, 35.79], [-10.69, 9.13, 35.5], [-10.52, 7.44, 34.4], [-1.72, 1.06, 33.37], [-0.25, 8.04, 33.02], [-0.63, 0.35, 31.97], [-2.33, 9.17, 30.95], [-10.95, 9.19, 30.34], [-10.51, 7.41, 29.64], [-1.75, 1.08, 28.74], [-4.19, 8.69, 40.55], [-4.8, 7.45, 39.22], [-7.41, 1.06, 38.33], [-6.03, 8.09, 37.98], [-6.19, 0.45, 36.81], [-7.82, 9.14, 35.79], [-4.95, 9.13, 35.5], [-4.78, 7.44, 34.4], [-7.46, 1.06, 33.35], [-5.98, 8.03, 33.03], [-6.32, 0.33, 31.97], [-8.0, 9.2, 30.88], [-5.16, 9.16, 30.38], [-4.79, 7.41, 29.61], [-8.11, 1.43, 28.34]], "largest_force_eV_per_A": 0.075}, "run_times": ["structure search with the learned potential PET-MAD and D3 (210 atoms): 553 s on 16 vCPUs (Intel Xeon).", "r²SCAN+rVV10 potentials and edges of a bulk crystal in our DFT code (20 atoms): 7 s on 16 vCPUs (Intel Xeon).", "HSE06 band edges of a bulk crystal in our DFT code (20 atoms): 15 s on 16 vCPUs (AMD EPYC).", "r²SCAN+rVV10 relaxation of a slab in our DFT code, 3 runs (90 to 210 atoms): 127 to 1,862 s each on 16 vCPUs (Intel Xeon).", "r²SCAN+rVV10 single point of a slab in our DFT code (210 atoms): 356 s on 60 vCPUs (Intel Xeon).", "r²SCAN+rVV10 single point of a slab in our DFT code, 2 runs (90 to 120 atoms): 136 to 251 s each on 16 vCPUs (Intel Xeon)."]}